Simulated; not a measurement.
{"solid": "RhZn13", "about": "A crystal that was tested as a rival to conductors in their atomic layer deposition. It may be unstable, or no solid at these temperatures. It was relaxed from a database's structure, with no shaking. No other forms were searched, so this needn't be the lowest or the usual one.", "method": "Plane-wave PAW DFT, with no Hubbard U or spin–orbit coupling. rev-vdW-DF2 made the structures, and the other functionals are single points on those. Each energy had a search for lower electronic states, and is extrapolated to no smearing. optB88-vdW is close kin to rev-vdW-DF2, so their agreement shows little, and RPBE has no dispersion, which leaves layered and molecular crystals strained or unbound. Every functional's thermal terms come from rev-vdW-DF2's harmonic phonons (by phonopy), at a fixed volume, with no electronic, magnetic or configurational entropy. Melting, sublimation and other changes of phase are ignored.", "lab_check": "This sort of solid hasn't been checked against measurements here.", "formation_in_eV_an_atom": {"from": "solid Rh and solid Zn", "static_energy": {"rev-vdW-DF2": -0.121, "r²SCAN+rVV10": -0.141, "optB88-vdW": -0.119, "RPBE": -0.124}, "agreement_on_that": "The methods agree on the sign, and range over 0.02 eV an atom, or 17% of their mean.", "enthalpy_at_298_K": {"rev-vdW-DF2": -0.121, "r²SCAN+rVV10": -0.141, "optB88-vdW": -0.119, "RPBE": -0.123}, "free_energy_at_200_°C": {"rev-vdW-DF2": -0.117, "r²SCAN+rVV10": -0.136, "optB88-vdW": -0.115, "RPBE": -0.119}, "free_energy_at_300_°C": {"rev-vdW-DF2": -0.116, "r²SCAN+rVV10": -0.135, "optB88-vdW": -0.114, "RPBE": -0.118}, "free_energy_at_400_°C": {"rev-vdW-DF2": -0.115, "r²SCAN+rVV10": -0.134, "optB88-vdW": -0.113, "RPBE": -0.117}}, "in_rev-vdW-DF2": {"space_group": "C2/m (12)", "volume_in_Å³_an_atom": 14.7, "shortest_distances_in_Å": {"Rh–Zn": 2.577, "Zn–Zn": 2.503}, "structure": {"cell": {"a_Å": 6.615, "b_Å": 6.615, "c_Å": 5.154, "alpha": 99.681, "beta": 99.681, "gamma": 68.793}, "fractional_positions": "Zn 0.0000 0.0000 0.0000; Zn 0.6145 0.2253 0.6753; Zn 0.7747 0.3855 0.3247; Zn 0.3855 0.7747 0.3247; Zn 0.2253 0.6145 0.6753; Zn 0.3614 0.9978 0.8027; Zn 0.0022 0.6386 0.1973; Zn 0.6386 0.0022 0.1973; Zn 0.9978 0.3614 0.8027; Zn 0.7766 0.7766 0.6313; Zn 0.2234 0.2234 0.3687; Zn 0.6128 0.6128 0.9296; Zn 0.3872 0.3872 0.0704; Rh 0.0000 0.0000 0.5000"}, "phonons": {"atoms_in_the_supercell": 56, "highest_in_cm⁻¹_with_no_LO–TO_splitting": 251, "zero_point_energy_in_eV_an_atom": 0.023, "entropy_at_298_K_in_J/K_a_mole_of_formula_units": 576.8}}, "run_times": ["rev-vdW-DF2 relaxation of a crystal (14 atoms): 22 s on 16 vCPUs (AMD EPYC).", "rev-vdW-DF2 single point, with a search for lower electronic states (14 atoms): 33 s on 16 vCPUs (AMD EPYC).", "r²SCAN+rVV10 single point, with a search for lower electronic states (14 atoms): 29 s on 16 vCPUs (AMD EPYC).", "optB88-vdW single point, with a search for lower electronic states (14 atoms): 23 s on 16 vCPUs (AMD EPYC).", "RPBE single point, with a search for lower electronic states (14 atoms): 23 s on 16 vCPUs (AMD EPYC).", "rev-vdW-DF2 forces for phonopy's finite displacements, in the DFT code (56 atoms): 247 s on 16 vCPUs (AMD EPYC)."]}